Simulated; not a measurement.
{"material": "I-42d CuAlS₂(103) on C2/c Y₂MoO₆(110)", "family": "junctions of semiconductors and insulators", "design": {"substrate": "Y2MoO6", "film": "CuAlS2", "fit": 1}, "method": "One abrupt interface between two stoichiometric slabs in vacuum, at 0 K, with the film strained to the substrate. Indices are on the axes of each space group's standard setting. Each crystal was relaxed beforehand in r²SCAN+rVV10 in VASP. The learned potential PET-MAD ranked its faces and endings, and with D3 chose the arrangement, and but for magnetic metals and some other magnets set the film's thinning and inner displacements and each slab's far face, which DFT holds as they are. r²SCAN+rVV10 in our DFT code (PAW, 480 eV, dipole correction) relaxed up to 6 Å on each side of the interface, and the same atoms of each slab alone, for up to three pairs of endings. The values are those of the pair with the highest work of separation less the cost of its two cuts, which is the potential's less what the bare slabs gain in DFT. Band edges are those of the unstrained bulk crystals in HSE06, plus any spin–orbit shift from r²SCAN in VASP, lined up by the atoms' potentials in each slab's middle, and followed to the interface along any field there.", "check_against_measurements": {"summary": "The valence offsets were compared with published measurements on 103 pairs, whatever face was measured, and the conduction offsets on 40, many of them derived from measured gaps. They were 0.91 and 0.93 eV off (root mean square). Half of the valence offsets were within 0.38 eV, but 19 missed by over 1 eV, and the worst by 3.9 eV. Sorted afterwards, those with a face that is said to be made neutral by a partly filled plane, or with a warning of a field, did no better than predicting no change, and those with a gap of over 6 eV were about 1.2 eV off. The work and the dipole are unchecked. About a fifth of the library was added after this comparison: most of its magnets, ordered alloys and semimetals, every crystal of over 24 atoms, and those with Pr, Nd or a noble gas.", "properties": {"valence offset": {"bar": "missed, with a mean error in a change of 0.92 eV, against a bar of 0.35 and 1.76 for predicting no change", "least_change_taken_as_resolved": "0.95 eV"}, "conduction offset": {"bar": "missed, with a mean error in a change of 0.70 eV, against a bar of 0.35 and 1.42 for predicting no change", "least_change_taken_as_resolved": "0.95 eV"}}}, "known_limit": "Our DFT code often warns that a k-mesh, which is shifted off Γ, lacks the crystal's symmetry. For 107 bulk crystals with that warning, the HSE06 gaps were within 0.1 eV of VASP's. Its effect on the slabs is untested.", "warnings": ["Only those faces of Y₂MoO₆ that have small cells were tried, so it may have one of lower energy.", "Nothing tests how far the two crystals would react in time, or whether this interface could be grown. Other faces, endings or oxygen contents can give very different values."], "caution": "Some of these results are doubtful; see the notes after them.", "substrate": {"formula": "Y2MoO6", "space_group": "C2/c", "lattice_lengths_A": [16.307, 10.98, 5.335], "face": "(110)", "cells_in_the_ending": 1, "outer_planes_before_relaxing": "O, O₂ at 1.3 Å, Mo at 1.5 Å, YO₂ at 2.7 Å (the cut goes through a plane of YO₂, and leaves it partly filled, with O)", "on_the_relaxed_bare_face": "each element's outermost atom lies at a depth of 0.0 Å for O, 1.4 Å for Mo and 2.8 Å for Y", "hse06_gap_eV": 3.33, "r2scan_rvv10_gap_without_spin_orbit_coupling_eV": 2.3, "spin_orbit_coupling_included": true, "bare_ionisation_energy_eV": 8.75, "bare_electron_affinity_eV": 5.42}, "film": {"formula": "CuAlS2", "space_group": "I-42d", "lattice_lengths_A": [5.277, 5.277, 10.446], "face": "(103)", "cells_in_the_ending": 1, "outer_planes_before_relaxing": "S, Al at 0.4 Å, S at 0.7 Å, Al at 1.1 Å", "on_the_relaxed_bare_face": "each element's outermost atom lies at a depth of 0.0 Å for S, 1.1 Å for Al and 2.0 Å for Cu", "note": "The lattice lengths are the unstrained crystal's, and the bare levels the strained film's.", "hse06_gap_eV": 3.14, "r2scan_rvv10_gap_without_spin_orbit_coupling_eV": 2.24, "spin_orbit_coupling_included": true, "bare_ionisation_energy_eV": 7.03, "bare_electron_affinity_eV": 3.89}, "fit": "1 cell of CuAlS₂(103) on 1 of Y₂MoO₆(110), with [010] along [001], in 50.6 Å² and 164 atoms; the film is strained by +1.4% and −0.2% in the plane and −0.6% along its normal", "values": {"valence_offset_eV": 2.22, "conduction_offset_eV": 2.02, "work_of_separation_J_per_m2": 1.15, "shortest_distance_across_A": 1.8, "interface_dipole_eV": 0.49, "alignment": "staggered (type II), with the lower conduction edge in Y₂MoO₆ and the higher valence edge in CuAlS₂"}, "standard_errors": {"valence_offset_eV": 0.2, "conduction_offset_eV": 0.2, "interface_dipole_eV": 0.2}, "definitions": {"valence_offset_eV": "The film's valence edge less the substrate's.", "conduction_offset_eV": "The film's conduction edge less the substrate's.", "work_of_separation_J_per_m2": "The energy to part the interface into two relaxed slabs, with the film still strained.", "shortest_distance_across_A": "The shortest distance between an atom of the substrate and one of the film.", "interface_dipole_eV": "How far joining raises the film's levels against the substrate's, from where a common vacuum level puts them.", "standard_errors": "Rough allowances for tied endings, a field in a slab, charge in r²SCAN's bands or a semimetal's gap on the k-mesh. They aren't statistical, and leave out the method's own error."}, "search": ["the learned potential PET-MAD, with D3's dispersion, relaxed 64 placings of 4 pairs of endings, and has a work of separation of 1.25 J/m² for this one", "Y₂MoO₆ ends, before relaxing and in one cell of its face, in O, O₂ at 1.3 Å, Mo at 1.5 Å, YO₂ at 2.7 Å (the cut goes through a plane of YO₂, and leaves it partly filled, with O)", "CuAlS₂ ends, before relaxing and in one cell of its face, in S, Al at 0.4 Å, S at 0.7 Å, Al at 1.1 Å"], "other_endings": ["in the same DFT with Y₂MoO₆ ending in O, MoO at 1.2 Å, O at 1.5 Å, YO at 2.1 Å (the cut goes through a plane of YO₂, and leaves it partly filled, with O), which ranks 0.05 J/m² behind: valence offset +1.96 eV, conduction offset +1.76 eV, dipole +1.12 eV and work of separation 1.10 J/m², with a bare ionisation energy of 7.86 eV for Y₂MoO₆ and Al–O nearest across (its joined cell's furthest atom, of O, moved 0.90 Å)", "in the same DFT with Y₂MoO₆ ending in O, MoO at 1.2 Å, O at 1.5 Å, YO at 2.1 Å (the cut goes through a plane of YO₂, and leaves it partly filled, with O) and CuAlS₂ ending in Cu, S at 0.4 Å, Cu at 0.7 Å, S at 1.1 Å, which ranks 0.20 J/m² behind: valence offset +2.12 eV, conduction offset +1.93 eV, dipole +0.83 eV and work of separation 0.96 J/m², with a bare ionisation energy of 7.86 eV for Y₂MoO₆, a bare ionisation energy of 6.57 eV for CuAlS₂ and Al–O nearest across (its joined cell's furthest atom, of O, moved 0.95 Å; less sure, for a field in a slab)"], "bonding": "shortest distance across 1.80 Å (Al–O, the film's atom first); contacts within 1.17 times their covalent radii and 0.7 Å of both atoms' shortest: Al–O 3.9 per nm² at 1.80–1.81 Å, S–Y 2.0 per nm² at 2.74 Å", "structure": {"cell_A": [[5.335, 0.0, 0.0], [-2.553, 9.493, 0.0], [0.0, 0.0, 64.0]], "symbols": "O O O Mo O O Y O Y O Mo O O O Y O O Y Y O O Y O O O Mo O Y O O Y O O O O Mo Mo O O O O Y O O Y O Mo O O O Y O O Y Y O O Y O O O Mo O Y O O Y O O O O Mo Mo O O O O Y O O Y O Mo O O O Y O O Y Y O O Y O O O Mo O Y O Y O O Mo O O O Cu S Cu S Al S Al S Cu S Cu S Al S Al S Cu S Cu S Al S Al S Cu S Cu S Al S Al S Cu S Cu S Al S Al S Cu S Cu S Al S Al S Cu S Cu S Al S Al S", "substrate_atoms": 108, "positions_from_the_learned_potential_A": [[1.1, 6.34, 7.16], [2.98, 4.64, 8.29], [2.84, 7.62, 8.9], [1.96, 6.09, 8.59], [0.56, 2.14, 9.74], [0.55, 5.85, 9.83], [-0.95, 4.06, 9.97], [3.25, 5.65, 10.74], [-1.11, 7.57, 10.71], [2.24, 0.33, 11.14], [1.37, 1.95, 11.27], [2.88, 2.98, 11.4], [0.34, 3.78, 11.8], [0.28, 7.31, 12.33], [1.62, 5.59, 12.22], [2.93, 7.69, 12.49], [0.16, 1.38, 12.54], [1.39, 9.16, 12.84], [-0.89, 3.4, 13.66], [2.87, 1.58, 13.8], [2.97, 4.99, 13.86], [-1.09, 6.94, 14.18], [0.28, 5.22, 14.22], [0.3, 8.71, 14.69], [-2.28, 9.39, 14.79], [1.67, 1.02, 15.06], [0.85, 2.62, 15.14], [1.73, 4.89, 15.78], [2.83, 6.86, 16.0], [3.52, 3.26, 16.05], [1.56, 8.6, 16.5], [0.08, 6.72, 16.68], [2.31, 0.78, 16.71], [4.98, 1.17, 17.27], [0.23, 4.16, 17.49], [4.33, 2.81, 17.59], [-1.32, 6.61, 17.82], [2.78, 5.26, 17.93], [-1.96, 8.25, 18.14], [0.7, 8.65, 18.7], [2.94, 2.7, 18.74], [1.45, 0.82, 18.92], [-0.51, 6.16, 19.36], [0.18, 2.56, 19.42], [1.28, 4.54, 19.64], [2.16, 6.81, 20.27], [1.34, 8.41, 20.36], [5.3, 0.03, 20.63], [2.72, 0.72, 20.72], [2.73, 4.18, 21.2], [4.12, 2.46, 21.22], [0.07, 4.42, 21.53], [0.12, 7.86, 21.59], [-1.39, 6.01, 21.72], [1.61, 0.27, 22.66], [2.89, 7.91, 22.78], [0.16, 1.87, 22.84], [1.45, 3.83, 23.15], [2.83, 2.1, 23.17], [2.85, 5.56, 23.65], [0.27, 6.25, 23.74], [1.67, 7.37, 24.02], [0.85, 8.97, 24.1], [4.28, 1.75, 24.74], [0.05, 3.72, 24.96], [0.74, 0.12, 25.01], [-1.22, 5.46, 25.45], [2.63, 3.58, 25.64], [2.31, 7.13, 25.67], [-0.36, 7.52, 26.23], [2.78, 1.02, 26.45], [-1.0, 9.16, 26.55], [1.23, 3.47, 26.78], [0.0, 2.12, 26.88], [0.59, 5.11, 27.1], [3.26, 5.51, 27.66], [-2.4, 9.05, 27.69], [1.45, 7.18, 27.88], [2.04, 3.02, 28.32], [0.18, 8.91, 28.38], [3.83, 1.39, 28.59], [-0.62, 3.66, 29.23], [3.9, 5.27, 29.31], [-0.04, 6.38, 29.59], [2.72, 7.07, 29.68], [-0.07, 1.08, 30.2], [-1.25, 8.84, 30.11], [2.58, 1.3, 30.52], [2.71, 4.7, 30.6], [1.13, 2.91, 30.72], [1.62, 6.62, 31.51], [0.11, 4.82, 31.84], [0.09, 8.17, 31.79], [3.97, 0.73, 32.06], [2.74, 8.48, 32.06], [0.03, 2.4, 32.73], [2.77, 3.14, 32.98], [-1.13, 4.28, 33.09], [3.32, 5.9, 33.15], [-1.14, 8.04, 33.54], [2.62, 0.49, 33.98], [1.34, 2.31, 34.56], [0.11, 0.13, 34.78], [-0.39, 4.18, 34.62], [1.26, 9.32, 35.44], [0.74, 7.72, 34.79], [3.34, 1.56, 36.06], [1.35, 8.65, 37.11], [0.15, 8.99, 56.14], [1.21, 0.81, 56.84], [2.43, 2.39, 55.78], [1.5, 4.41, 56.27], [2.46, 5.91, 55.11], [1.73, 8.02, 55.1], [0.26, 0.43, 54.89], [4.24, 2.22, 54.43], [0.49, 4.07, 54.27], [-1.12, 5.79, 53.73], [0.22, 7.64, 53.36], [1.5, 0.04, 53.01], [2.89, 1.81, 52.67], [1.58, 3.63, 52.29], [2.92, 5.42, 51.9], [1.61, 7.24, 51.53], [-2.38, 9.08, 51.2], [4.16, 1.41, 50.83], [0.22, 3.21, 50.48], [-1.08, 5.07, 50.13], [0.26, 6.86, 49.76], [-1.01, 8.7, 49.39], [2.86, 1.02, 49.03], [1.55, 2.83, 48.65], [2.9, 4.67, 48.31], [1.55, 6.49, 47.94], [2.95, 8.29, 47.59], [4.2, 0.66, 47.24], [0.2, 2.45, 46.87], [-1.06, 4.29, 46.5], [0.25, 6.1, 46.14], [-1.05, 7.91, 45.76], [2.85, 0.26, 45.42], [1.5, 2.08, 45.05], [2.9, 3.88, 44.7], [1.59, 5.74, 44.35], [2.93, 7.54, 43.98], [1.67, 9.37, 43.61], [0.2, 1.69, 43.25], [4.23, 3.5, 42.87], [0.31, 5.29, 42.47], [-1.11, 7.08, 42.19], [0.2, 8.9, 41.9], [1.56, 1.33, 41.52], [2.9, 3.12, 41.04], [1.61, 4.92, 40.62], [2.99, 6.7, 40.27], [1.62, 8.51, 40.18], [0.04, 0.91, 39.85], [4.2, 2.75, 39.25], [0.32, 4.52, 38.63], [-1.0, 6.42, 38.49], [0.21, 8.32, 38.44], [1.36, 0.5, 38.06], [2.71, 2.24, 37.59], [1.54, 3.9, 36.81]], "relaxed_positions_A": [[1.1, 6.34, 7.16], [2.98, 4.64, 8.29], [2.84, 7.62, 8.9], [1.96, 6.09, 8.59], [0.56, 2.14, 9.74], [0.55, 5.85, 9.83], [-0.95, 4.06, 9.97], [3.25, 5.65, 10.74], [-1.11, 7.57, 10.71], [2.24, 0.33, 11.14], [1.37, 1.95, 11.27], [2.88, 2.98, 11.4], [0.34, 3.78, 11.8], [0.28, 7.31, 12.33], [1.62, 5.59, 12.22], [2.93, 7.69, 12.49], [0.16, 1.38, 12.54], [1.39, 9.16, 12.84], [-0.89, 3.4, 13.66], [2.87, 1.58, 13.8], [2.97, 4.99, 13.86], [-1.09, 6.94, 14.18], [0.28, 5.22, 14.22], [0.3, 8.71, 14.69], [-2.28, 9.39, 14.79], [1.67, 1.02, 15.06], [0.85, 2.62, 15.14], [1.73, 4.89, 15.78], [2.83, 6.86, 16.0], [3.52, 3.26, 16.05], [1.56, 8.6, 16.5], [0.08, 6.72, 16.68], [2.31, 0.78, 16.71], [4.98, 1.17, 17.27], [0.23, 4.16, 17.49], [4.33, 2.81, 17.59], [-1.32, 6.61, 17.82], [2.78, 5.26, 17.93], [-1.96, 8.25, 18.14], [0.7, 8.65, 18.7], [2.94, 2.7, 18.74], [1.45, 0.82, 18.92], [-0.51, 6.16, 19.36], [0.18, 2.56, 19.42], [1.28, 4.54, 19.64], [2.16, 6.81, 20.27], [1.34, 8.41, 20.36], [5.3, 0.03, 20.63], [2.72, 0.72, 20.72], [2.73, 4.18, 21.2], [4.12, 2.46, 21.22], [0.07, 4.42, 21.53], [0.12, 7.86, 21.59], [-1.39, 6.01, 21.72], [1.61, 0.27, 22.66], [2.89, 7.91, 22.78], [0.16, 1.87, 22.84], [1.45, 3.83, 23.15], [2.83, 2.1, 23.17], [2.85, 5.56, 23.65], [0.27, 6.25, 23.74], [1.67, 7.37, 24.02], [0.85, 8.97, 24.1], [4.28, 1.75, 24.74], [0.05, 3.72, 24.96], [0.74, 0.12, 25.01], [-1.22, 5.46, 25.45], [2.63, 3.58, 25.64], [2.31, 7.13, 25.67], [-0.36, 7.52, 26.23], [2.78, 1.02, 26.45], [-1.0, 9.16, 26.55], [1.23, 3.47, 26.78], [0.0, 2.12, 26.88], [0.59, 5.11, 27.1], [3.26, 5.51, 27.66], [-2.4, 9.05, 27.69], [1.45, 7.18, 27.88], [2.04, 3.02, 28.32], [0.18, 8.91, 28.38], [3.83, 1.39, 28.59], [-0.62, 3.66, 29.23], [3.9, 5.27, 29.31], [-0.04, 6.38, 29.59], [2.72, 7.07, 29.68], [-0.08, 1.07, 30.19], [-1.25, 8.84, 30.13], [2.58, 1.3, 30.51], [2.69, 4.7, 30.59], [1.13, 2.9, 30.75], [1.63, 6.61, 31.53], [0.14, 4.82, 31.86], [0.11, 8.18, 31.79], [3.96, 0.72, 32.07], [2.77, 8.48, 32.04], [0.01, 2.39, 32.71], [2.75, 3.13, 32.95], [-1.14, 4.26, 33.07], [3.33, 5.89, 33.12], [-1.14, 8.04, 33.56], [2.6, 0.5, 33.96], [1.32, 2.3, 34.58], [0.13, 0.16, 34.74], [-0.42, 4.15, 34.62], [1.28, 9.32, 35.41], [0.85, 7.74, 34.62], [3.39, 1.57, 36.02], [1.33, 8.58, 37.03], [0.16, 8.97, 56.12], [1.21, 0.79, 56.82], [2.43, 2.37, 55.77], [1.51, 4.39, 56.25], [2.47, 5.89, 55.09], [1.73, 8.0, 55.08], [0.26, 0.41, 54.88], [4.24, 2.2, 54.41], [0.5, 4.05, 54.26], [-1.11, 5.77, 53.71], [0.23, 7.62, 53.35], [1.51, 0.02, 52.99], [2.89, 1.79, 52.65], [1.59, 3.61, 52.27], [2.93, 5.4, 51.88], [1.61, 7.22, 51.52], [-2.37, 9.06, 51.18], [4.17, 1.39, 50.82], [0.23, 3.19, 50.47], [-1.08, 5.05, 50.12], [0.26, 6.84, 49.74], [-1.0, 8.68, 49.38], [2.86, 1.0, 49.01], [1.56, 2.81, 48.63], [2.91, 4.65, 48.29], [1.56, 6.47, 47.93], [2.96, 8.27, 47.58], [4.21, 0.64, 47.23], [0.21, 2.43, 46.85], [-1.05, 4.27, 46.49], [0.26, 6.08, 46.12], [-1.05, 7.89, 45.74], [2.86, 0.24, 45.4], [1.51, 2.06, 45.04], [2.91, 3.86, 44.69], [1.6, 5.72, 44.34], [2.94, 7.52, 43.96], [1.68, 9.35, 43.6], [0.2, 1.67, 43.23], [4.24, 3.48, 42.85], [0.31, 5.28, 42.46], [-1.11, 7.08, 42.15], [0.22, 8.91, 41.87], [1.57, 1.33, 41.48], [2.9, 3.12, 41.04], [1.61, 4.92, 40.59], [3.0, 6.69, 40.25], [1.64, 8.51, 40.13], [0.08, 0.9, 39.78], [4.19, 2.74, 39.23], [0.31, 4.51, 38.63], [-1.02, 6.42, 38.44], [0.21, 8.3, 38.41], [1.38, 0.49, 37.96], [2.73, 2.26, 37.56], [1.55, 3.91, 36.78]], "largest_force_eV_per_A": 0.025}, "notes_on_the_results": {"warnings": ["Y₂MoO₆'s bare levels, and so the dipole, are those of its partly filled plane, and may be far from a real surface's. So may the line-up, where the crystals hardly bond.", "The slab of CuAlS₂ carries a field, by which its levels are put 0.16 eV higher at the interface than in its middle. The values are less sure for that.", "In r²SCAN's narrower gaps the two crystals' bands overlap, so charge that passes between them may make the offsets too small.", "The joined cell has rearranged, moving an atom of O in Y₂MoO₆ by 1.7 Å, and another search could end elsewhere."]}, "run_times": ["structure search with the learned potential PET-MAD and D3 (164 atoms): 530 s on 16 vCPUs (Intel Xeon).", "r²SCAN+rVV10 potentials and edges of a bulk crystal in our DFT code, 2 runs (8 to 36 atoms): 6 to 29 s each on 16 vCPUs (AMD EPYC, Intel Xeon).", "HSE06 band edges of a bulk crystal in our DFT code (36 atoms): 14 s on 60 vCPUs (AMD EPYC).", "HSE06 band edges of a bulk crystal in our DFT code (8 atoms): 15 s on 16 vCPUs (AMD EPYC).", "r²SCAN+rVV10 relaxation of a slab in our DFT code, 7 runs (56 to 164 atoms): 45 to 827 s each on 16 vCPUs (AMD EPYC, Intel Xeon).", "r²SCAN+rVV10 single point of a slab in our DFT code, 7 runs (56 to 164 atoms): 23 to 458 s each on 16 vCPUs (AMD EPYC, Intel Xeon)."]}